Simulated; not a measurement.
{"formula": "PaBr11", "space_group": "P-1", "property": "orbital make-up of the electronic states", "method": {"name": "r²SCAN+rVV10, with Löwdin's projections of the states", "program": "our DFT code", "known_error": "In our tests on 61 crystals, our DFT code and VASP agreed within 0.05 eV on a centre and 1 point on a share nine times in ten, but another choice of orbitals often changes a share by 10 to 60% of itself, and typically moves a centre by 0.1 eV, or by 0.3 for an early metal's d and 0.7 for a metal's p."}, "notes": ["Our DFT code projects the states on free atoms' orbitals, made orthogonal by Löwdin's method, and our own script averages over energy, so counts and shares are approximate.", "A shell's centre is the mean energy of the middle 80% of its filled states, over all its element's atoms, and its marks are the means around their 10% and 90% points. Its count includes its share of the bonds, so a formally empty shell has one too.", "Energies are from the valence-band top, and states are counted down to −12 eV, or −17 for Pa 6d and Br 4p. A shell may have gaps between its marks, so its centre is a mean and needn't be a level. Weight in a distant band can pull a mark far out, and the centre too.", "In reality the 5f states of Pa are much changed by spin–orbit coupling and by correlation, which are left out, so their figures are only a rough guide.", "The shares of the highest filled and the lowest empty state are means over any states that are degenerate with them. Those within 0.3 eV can differ, since a flatter band nearby can outweigh that state.", "The rest of the states lies in shells that aren't named, such as most elements' outer s, or in no orbital, as between the atoms. Most metals' empty p shells aren't projected on, so their neighbours' counts and shares take in part of that weight.", "The d shell of Pa is wide enough to take in part of the neighbours' states, so its weight in the filled states can be too high.", "These states are calculated without spin–orbit coupling, which would split Br 4p.", "The remaining notes are on the crystal's structure and ground state.", "Few compounds of Pa have been made, so a missing competing phase is likelier than usual.", "Where empty 5f levels set the gap, that in r²SCAN+rVV10 can be far narrower than a hybrid functional's, and we haven't tested it against measurement."], "caution": "The crystal's structure or ground state is in some doubt; see the notes after the results.", "values": {"filled_shells": {"Pa 6d": {"electrons_per_atom": 2.6, "centre_eV": null, "lower_mark_eV": null, "upper_mark_eV": -1.4}, "Pa 5f": {"electrons_per_atom": 1.6, "centre_eV": -1.06, "lower_mark_eV": -1.7, "upper_mark_eV": -0.6}, "Br 4p": {"electrons_per_atom": 5.0, "centre_eV": -1.69, "lower_mark_eV": -4.2, "upper_mark_eV": -0.4}}, "shares_within_0.3_eV_of_the_valence_band_top_percent": {"Br 4p": 98, "Pa 5f": 1, "the rest": 1}, "shares_within_0.3_eV_of_the_conduction_band_bottom_percent": {"Pa 5f": 56, "Br 4p": 41, "Pa 6d": 1, "the rest": 3}, "shares_of_the_highest_filled_state_percent": {"Br 4p": 99, "Pa 5f": 1}, "shares_of_the_lowest_empty_state_percent": {"Pa 5f": 54, "Br 4p": 43, "the rest": 3}}, "structure": {"cell": {"a": 7.16, "b": 7.524, "c": 8.421, "alpha": 93.13, "beta": 92.68, "gamma": 70.13}, "sites": [["Pa", "1a", 0, 0, 0], ["Br", "1g", 0, 0.5, 0.5], ["Br", "2i", 0.1367, 0.9335, 0.2994], ["Br", "2i", 0.2471, 0.1909, 0.9585], ["Br", "2i", 0.2817, 0.6586, 0.9], ["Br", "2i", 0.3375, 0.2595, 0.5729], ["Br", "2i", 0.4778, 0.7133, 0.6555]], "relaxed_in": "r²SCAN+rVV10", "starting_structure": "a guess, made by putting other elements into another crystal's structure, and relaxing or resizing it with learned potentials"}, "ground_state": {"method": "r²SCAN+rVV10", "program": "our DFT code", "energy_above_hull_meV_per_atom": 15, "magnetic_order": "none"}, "notes_on_the_results": {"notes": ["Part of Pa 6d lies far down, among the s bands, which pull its lower mark down to −13.8 eV, and can pull its centre too, which comes out at −3.98 eV, so neither is given as a value.", "The remaining notes are on the crystal's structure and ground state.", "The crystal's relaxation moved far from the starting structure."]}, "run_times": {"this_property": ["Our DFT code, r²SCAN+rVV10 single point with density of states (12 atoms, 48 k-points, 504-point k-mesh for the density of states): 36 s on 16 vCPUs (AMD EPYC)."]}}